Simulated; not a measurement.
{"property": "how strain changes a point defect's energies", "host": "zircon-type ZrSiO4", "formula": "ZrSiO4", "defect": "N on a site of O paired with P on a site of Si", "symbol": "N_O–P_Si", "method": "Plane-wave PAW DFT, in a supercell of 180 sites with one k-point away from Γ, Gaussian smearing of 0.01 eV and no symmetry, at 0 K and without vibrations, dispersion or spin–orbit coupling. Each charge starts from its own lowest site, structure and spin, which a search of many sites, rebonded shapes and random moves had found in r²SCAN and HSE06, without strain and with an older build. HSE06 relaxed the atoms to 0.005 eV/Å without strain, and to 0.01 at each strain of the series. DD-r²SCAN and r²SCAN each moved the atoms again, without strain. Each method has its own lattice and elastic constants, and its cutoff's middle is 510 eV in HSE06, 570 eV in DD-r²SCAN and 570 eV in r²SCAN. DD-r²SCAN is a dielectric-dependent global hybrid on r²SCAN, whose 25.7% of exact exchange is the inverse of r²SCAN's optical permittivity. Each relaxed cell was searched for lower electronic states, with an open shell's net spin held. A strained one starts from the unstrained structure and magnetic order, so another form may come lower under strain. Dipoles come from the stress less the perfect supercell's, averaged over the defect's own symmetry. Charged formation energies have Kumagai and Oba's correction, with r²SCAN's static permittivity and its slope in the strain. Their dipoles take the band edge's own slope, in place of the program's estimated offset.", "known_error": "Against measurements, and as a share of their mean size, HSE06 missed the volumes of 12 dopants in Si, Ge, GaAs and diamond by 20% on average, the pressure shifts of 16 levels in Si, Ge, GaAs and InP by 19%, and the traceless dipoles of 6 defects in Si and diamond by 26%, with every clear sign right. Most of those levels' shifts are largely the band's own. No other host was checked, and so no oxide or nitride.", "definitions": "Strain and stress are positive in tension. The conventional cell's a lies along x and its b in the plane of x and y, and tensors are listed as xx, yy, zz, yz, xz and xy. The elastic dipole is minus the formation energy's slope in the strain, with the atoms' chemical potentials fixed. The relaxation volume is that energy's slope in the pressure, where 1 Å³ is 6.24 meV/GPa. It's the crystal's change of volume at a fixed number of sites. An atom's listed neighbours are only its nearest, and may leave out bonds that are over about a tenth longer. A charged defect's values depend on where its electrons go, and have the Fermi level tied to the valence band's top unless they name the conduction band. Where a strain splits either edge, dipoles and slopes take its mean, while the series takes the highest valence state and the lowest conduction one. Under biaxial strain the crystal is a film on the named plane with a free face, and under uniaxial stress a bar along the named direction with free sides, both by linear elasticity. Slopes are for the printed orientation under each equivalent plane or direction. The series takes at each sign the one that lowers the energy most, as if the defect could turn. Each charge is oriented and turned by itself, so the difference of two charges' printed slopes needn't be a level's. The values hold only for the printed form and its copies under the host's symmetry. Any form on an unlike site or along an unlike bond wasn't strained, though it can lie close in energy and have slopes of the other sign.", "notes": ["By the search it can also take the charge +2, +3, +5 and +6, at which it wasn't strained.", "All the methods share a supercell and k-point that needn't have the host's symmetry. Where an unpaired electron has nearly equal orbitals to choose from, that can pick one or turn the dipole."], "host_crystal": {"space_group": "I4_1/amd", "a_b_c_Å": {"HSE06": [6.616, 6.616, 5.966], "DD-r²SCAN": [6.585, 6.585, 5.952], "r²SCAN": [6.623, 6.623, 5.988]}, "volume_per_atom_Å3": {"HSE06": 10.88, "DD-r²SCAN": 10.75, "r²SCAN": 10.94}, "bulk_modulus_GPa": {"HSE06": 223, "DD-r²SCAN": 238, "r²SCAN": 223}, "elastic_constants_in_HSE06_GPa": {"C11": 415, "C12": 65, "C13": 156, "C33": 491, "C44": 111, "C66": 50}, "band_gap_eV": {"HSE06": 6.49, "DD-r²SCAN": 7.79, "r²SCAN": 5.24}, "gap_under_pressure_meV_per_GPa": {"HSE06": 27.5, "DD-r²SCAN": 26.8, "r²SCAN": 27.6}, "dipole_to_add_per_unit_charge_for_the_conduction_band_in_HSE06_eV": [6.3, 6.3, 5.6, 0.0, 0.0, 0.0]}, "states": [{"charge": 1, "net_spin_μB": 1, "structure_in_HSE06": {"point_group_within_0.04_Å": "m", "in_words": "One P has 3 O at 1.53 Å and 1 N at 1.63 Å, and lies on a site of Si, which in the perfect crystal has 4 neighbours at a mean 1.62 Å. One N has 1 P at 1.63 Å and 2 Zr at 2.25 to 2.33 Å, and lies on a site of O, which in the perfect crystal has 3 neighbours at a mean 2.01 Å. The largest moments, in μB, are 0.72 on N.", "nearest_atoms_Å": ["P 0.00 0.63 0.52", "N 0.00 -0.62 -0.53", "O -1.18 0.60 1.49", "O 0.00 1.80 -0.47", "O 1.18 0.60 1.49", "Zr 0.00 -2.83 -1.00", "Zr 0.00 0.55 -2.54"]}, "Bader_charges_and_volumes_in_HSE06": "P +3.82 e and 2.9 Å³; N -1.43 e and 13.7 Å³; the perfect host's O -1.53 e and 13.3 Å³; the perfect host's Si +3.30 e and 2.8 Å³; the perfect host's Zr +2.81 e and 9.5 Å³", "elastic_dipole_eV": {"HSE06": [0.0, 2.8, -1.7, 1.5, 0.0, 0.0], "DD-r²SCAN": [0.0, 3.2, -2.0, 1.5, 0.0, 0.0], "r²SCAN": [0.2, 2.7, -2.0, 1.5, 0.0, 0.0]}, "relaxation_volume_Å3": {"HSE06": 0.6, "DD-r²SCAN": 0.6, "r²SCAN": 0.5}, "relaxation_volume_with_the_Fermi_level_at_the_conduction_band_Å3": {"HSE06": 5.0, "DD-r²SCAN": 4.9, "r²SCAN": 4.9}, "slopes_of_the_formation_energy": {"meV_per_%_of_biaxial_strain": {"(0 0 1)": {"HSE06": -39, "DD-r²SCAN": -45, "r²SCAN": -41}}, "meV_per_%_of_strain_under_uniaxial_stress": {"[1 0 0]": {"HSE06": -4, "DD-r²SCAN": -5, "r²SCAN": -7}, "[0 1 0]": {"HSE06": -33, "DD-r²SCAN": -38, "r²SCAN": -33}}}}, {"charge": 0, "net_spin_μB": 0, "structure_in_HSE06": {"point_group_within_0.1_Å": "m", "in_words": "One P has 1 N at 1.56 Å and 3 O at 1.56 to 1.57 Å, and lies on a site of Si, which in the perfect crystal has 4 neighbours at a mean 1.62 Å. One N has 1 P at 1.56 Å and 2 Zr at 2.11 to 2.21 Å, and lies on a site of O, which in the perfect crystal has 3 neighbours at a mean 2.01 Å.", "nearest_atoms_Å": ["P 0.00 -0.58 0.52", "N 0.00 0.58 -0.52", "O 0.00 -1.84 -0.41", "O -1.17 -0.64 1.56", "O 1.17 -0.64 1.56", "Zr 0.00 2.65 -0.94", "Zr 0.00 -0.57 -2.41"]}, "Bader_charges_and_volumes_in_HSE06": "P +3.80 e and 3.0 Å³; N -1.98 e and 14.5 Å³", "elastic_dipole_eV": {"HSE06": [0.6, -0.3, -3.4, -1.4, 0.0, 0.0], "DD-r²SCAN": [0.5, -0.3, -3.5, -1.5, 0.0, 0.0], "r²SCAN": [0.6, -0.2, -3.2, -1.4, 0.0, 0.0]}, "relaxation_volume_Å3": {"HSE06": -0.4, "DD-r²SCAN": -0.4, "r²SCAN": -0.4}, "slopes_of_the_formation_energy": {"meV_per_%_of_biaxial_strain": {"(0 0 1)": {"HSE06": -25, "DD-r²SCAN": -25, "r²SCAN": -24}}, "meV_per_%_of_strain_under_uniaxial_stress": {"[1 0 0]": {"HSE06": -17, "DD-r²SCAN": -16, "r²SCAN": -16}, "[0 1 0]": {"HSE06": -7, "DD-r²SCAN": -7, "r²SCAN": -7}}}}, {"charge": -2, "net_spin_μB": 0, "structure_in_HSE06": {"point_group_within_0.1_Å": "m", "in_words": "One P lies between the sites, with 1 N at 1.57 Å, 2 O at 1.62 Å and 1 Si at 2.29 Å. One N has 1 P at 1.57 Å and 2 Zr at 2.11 to 2.15 Å, and lies on a site of O, which in the perfect crystal has 3 neighbours at a mean 2.01 Å. A site of Si, which in the perfect crystal has 4 neighbours at a mean 1.62 Å, is empty, with 2 O at 1.64 Å, 1 N at 1.67 Å and 1 O at 1.79 Å from its middle.", "nearest_atoms_Å": ["P 0.00 0.27 0.66", "N 0.00 0.48 -0.89", "O -1.17 -0.60 1.35", "O 1.17 -0.60 1.35", "O 0.00 -2.07 -1.00", "Zr 0.00 2.55 -1.33", "Zr 0.00 -0.82 -2.60", "Si 0.00 2.34 1.66"]}, "Bader_charges_and_volumes_in_HSE06": "P +2.29 e and 7.2 Å³; N -1.94 e and 14.1 Å³", "elastic_dipole_eV": {"HSE06": [10.0, 9.0, 22.2, -1.6, 0.0, 0.0], "DD-r²SCAN": [9.9, 8.7, 23.1, -1.8, 0.0, 0.0], "r²SCAN": [9.6, 8.6, 22.1, -1.7, 0.0, 0.0]}, "relaxation_volume_Å3": {"HSE06": 8.7, "DD-r²SCAN": 8.2, "r²SCAN": 8.5}, "relaxation_volume_with_the_Fermi_level_at_the_conduction_band_Å3": {"HSE06": -0.1, "DD-r²SCAN": -0.4, "r²SCAN": -0.3}, "slopes_of_the_formation_energy": {"meV_per_%_of_biaxial_strain": {"(0 0 1)": {"HSE06": -49, "DD-r²SCAN": -40, "r²SCAN": -40}}, "meV_per_%_of_strain_under_uniaxial_stress": {"[1 0 0]": {"HSE06": -29, "DD-r²SCAN": -26, "r²SCAN": -25}, "[0 1 0]": {"HSE06": -18, "DD-r²SCAN": -12, "r²SCAN": -14}}}}], "levels": [{"transition": "(+1/0)", "above_the_valence_band_eV": {"HSE06": 1.69, "DD-r²SCAN": 2.44, "r²SCAN": 0.92}, "growth_of_its_distance_from_the_valence_band_meV_per_GPa": {"HSE06": -6, "DD-r²SCAN": -6, "r²SCAN": -6}, "growth_of_its_distance_from_the_conduction_band_meV_per_GPa": {"HSE06": 33, "DD-r²SCAN": 33, "r²SCAN": 33}}, {"transition": "(0/-2)", "above_the_valence_band_eV": {"HSE06": 6.08, "DD-r²SCAN": 6.95, "r²SCAN": 5.2}, "growth_of_its_distance_from_the_valence_band_meV_per_GPa": {"HSE06": 28, "DD-r²SCAN": 27, "r²SCAN": 28}, "growth_of_its_distance_from_the_conduction_band_meV_per_GPa": {"HSE06": -1, "DD-r²SCAN": 0, "r²SCAN": 0}}], "agreement_of_the_methods": "Each of the defect's volumes and slopes has 3 methods. Of the 12 that aren't close to zero, they agree on every sign, and their range is a median 9% of the largest size. They agree on the order of the charges' volumes.", "series_in_HSE06": {"hydrostatic_pressure": {"volume_change_%": [-1.5, 0.0, 1.5], "pressure_GPa": [3.49, 0.0, -3.21], "band_gap_eV": [6.585, 6.493, 6.4], "charge_+1": {"change_in_formation_energy_meV": [12, 0, -12], "the_same_at_the_conduction_band_meV": [104, 0, -105], "mean_distance_from_P_to_its_3_nearest_O_Å": [1.527, 1.53, 1.533], "mean_distance_from_N_to_its_1_nearest_P_Å": [1.625, 1.631, 1.637]}, "charge_0": {"change_in_formation_energy_meV": [-10, 0, 7], "mean_distance_from_P_to_its_1_nearest_N_Å": [1.551, 1.556, 1.562], "mean_distance_from_N_to_its_1_nearest_P_Å": [1.551, 1.556, 1.562]}, "charge_-2": {"change_in_formation_energy_meV": [175, 0, -187], "mean_distance_from_P_to_its_1_nearest_N_Å": [1.561, 1.566, 1.571], "mean_distance_from_N_to_its_1_nearest_P_Å": [1.561, 1.566, 1.571]}, "(+1/0)_above_the_valence_band_eV": [1.666, 1.688, 1.707], "(0/-2)_above_the_valence_band_eV": [6.171, 6.079, 5.982]}, "biaxial_strain_on_(0 0 1)": {"strain_%": [-2.0, -1.0, 0.0, 1.0, 2.0], "stress_GPa": [-8.5, -4.03, 0.0, 3.61, 6.8], "volume_change_per_unit_strain": 1.37, "band_gap_eV": [6.677, 6.583, 6.493, 6.401, 6.307], "rise_of_the_valence_top_beyond_its_mean_slope_meV": [0, 2, 0, 2, 7], "charge_+1": {"change_in_formation_energy_meV": [76, 41, 0, -37, -72], "the_same_at_the_conduction_band_meV": [260, 131, 0, -129, -258], "mean_distance_from_P_to_its_3_nearest_O_Å": [1.525, 1.528, 1.53, 1.532, 1.534], "mean_distance_from_N_to_its_1_nearest_P_Å": [1.624, 1.627, 1.631, 1.634, 1.636]}, "charge_0": {"change_in_formation_energy_meV": [38, 22, 0, -28, -62], "mean_distance_from_P_to_its_1_nearest_N_Å": [1.549, 1.553, 1.556, 1.56, 1.563], "mean_distance_from_N_to_its_1_nearest_P_Å": [1.549, 1.553, 1.556, 1.56, 1.563]}, "charge_-2": {"change_in_formation_energy_meV": [81, 41, 0, -60, -134], "mean_distance_from_P_to_its_1_nearest_N_Å": [1.562, 1.564, 1.566, 1.568, 1.569], "mean_distance_from_N_to_its_1_nearest_P_Å": [1.562, 1.564, 1.566, 1.568, 1.569]}, "(+1/0)_above_the_valence_band_eV": [1.649, 1.668, 1.688, 1.697, 1.697], "(0/-2)_above_the_valence_band_eV": [6.101, 6.088, 6.079, 6.063, 6.043]}, "uniaxial_stress_along_[1 0 0]_unless_another_is_named": {"strain_%": [-1.0, 0.0, 1.0], "stress_GPa": [-3.79, 0.0, 3.49], "volume_change_per_unit_strain": 0.65, "band_gap_eV": [6.536, 6.493, 6.449], "charge_+1": {"direction": ["[1 0 0]", null, "[0 1 0]"], "change_in_formation_energy_meV": [4, 0, -32], "the_same_at_the_conduction_band_meV": [47, 0, -76], "mean_distance_from_P_to_its_3_nearest_O_Å": [1.529, 1.53, 1.531], "mean_distance_from_N_to_its_1_nearest_P_Å": [1.63, 1.631, 1.633]}, "charge_0": {"direction": ["[0 1 0]", null, "[1 0 0]"], "change_in_formation_energy_meV": [6, 0, -18], "mean_distance_from_P_to_its_1_nearest_N_Å": [1.555, 1.556, 1.558], "mean_distance_from_N_to_its_1_nearest_P_Å": [1.555, 1.556, 1.558]}, "charge_-2": {"direction": ["[0 1 0]", null, "[1 0 0]"], "change_in_formation_energy_meV": [12, 0, -30], "mean_distance_from_P_to_its_1_nearest_N_Å": [1.566, 1.566, 1.568], "mean_distance_from_N_to_its_1_nearest_P_Å": [1.566, 1.566, 1.568]}, "(+1/0)_above_the_valence_band_eV": [1.689, 1.688, 1.701], "(0/-2)_above_the_valence_band_eV": [6.082, 6.079, 6.073]}}, "run_times": ["HSE06 relaxation and search for lower states of the perfect supercell, in the DFT code (180 atoms): 40 s on one H100.", "HSE06 relaxation and search for lower states, in the DFT code, 3 runs (180 atoms): 38 to 40 s each on one H100.", "HSE06 relaxations and searches for lower states under strain of the perfect supercell, in the DFT code, 4 runs (180 atoms): 57 to 122 s each on one H200.", "HSE06 relaxations and searches for lower states under strain, in the DFT code, 3 runs (180 atoms): 213 to 262 s each on one H100.", "DD-r²SCAN relaxation and search for lower states of the perfect supercell, in the DFT code (180 atoms): 60 s on one H100.", "DD-r²SCAN relaxation and search for lower states, in the DFT code, 3 runs (180 atoms): 50 to 65 s each on one H100.", "r²SCAN relaxation and search for lower states of the perfect supercell, in the DFT code (180 atoms): 416 s on 8 vCPUs (AMD EPYC).", "r²SCAN relaxation and search for lower states, in the DFT code, 3 runs (180 atoms): 347 to 452 s each on 8 vCPUs (AMD EPYC 9755)."]}